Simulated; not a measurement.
{"formula": "RaBi2F12", "space_group": "P1", "property": "effective masses", "method": {"name": "r²SCAN without spin–orbit coupling or phonons, as the bare bands' conductivity masses, averaged over each edge's carriers at 300 K", "program": "The DFT code and BoltzTraP2 26.3.1"}, "notes": ["A carrier's mass is the harmonic mean over directions.", "The distance to the next band is the least at one k-point, among the states within 0.1 eV of the edge.", "A density-of-states mass gives the effective density of states at 300 K, and can lie under the conductivity mass where a band isn't parabolic.", "Spin–orbit coupling on its heavy atoms can change the masses markedly.", "Values are capped at 50 mₑ. A heavier mass is only rough, and the interpolation's noise can make it far too light.", "Coordinates of k are in the reciprocal axes of the conventional cell.", "The remaining notes are on the crystal's structure and ground state.", "Nearly all the compounds of Ra from which the hull is built are copies of like elements' compounds, so a missing competing phase is likelier than usual.", "The gap of a halide in r²SCAN is typically 25 to 35% too narrow, by our tests."], "caution": "Some of these results are doubtful; see the notes after them.", "structure": {"cell": {"a": 5.374, "b": 6.29, "c": 9.32, "alpha": 69.79, "beta": 73.78, "gamma": 59.83}, "sites": [["Ra", "1a", 0, 0, 0], ["Bi", "1a", 0.2754, 0.3112, 0.2568], ["Bi", "1a", 0.354, 0.5298, 0.6461], ["F", "1a", 0.0647, 0.1697, 0.4382], ["F", "1a", 0.1884, 0.6338, 0.2996], ["F", "1a", 0.1904, 0.3516, 0.8487], ["F", "1a", 0.2929, 0.7787, 0.7599], ["F", "1a", 0.407, 0.2628, 0.5553], ["F", "1a", 0.3691, 0.0455, 0.1445], ["F", "1a", 0.4694, 0.4564, 0.0496], ["F", "1a", 0.5545, 0.6791, 0.4592], ["F", "1a", 0.6901, 0.101, 0.2944], ["F", "1a", 0.7316, 0.2943, 0.7376], ["F", "1a", 0.919, 0.5302, 0.1463], ["F", "1a", 0.9492, 0.7476, 0.6018]], "relaxed_in": "r²SCAN", "starting_structure": "a guess, made by putting other elements into another crystal's structure, with its cell estimated from like compounds, by learned potentials and a fit to DFT's volumes"}, "values": {"electron_mass_mₑ": 1.5, "electron_masses_by_direction_mₑ": {"at 3° from [1−10]": 1.1, "at 19° from [110]": 1.6, "at 14° from the normal to the ab plane": 1.9}, "electron_mass_within_layers_mₑ": 1.4, "electron_density_of_states_mass_mₑ": 1.4, "effective_density_of_conduction_states_at_300_K_per_cm3": 4.1e+19, "conduction_bottom_at": "Γ", "distance_to_the_next_conduction_band_eV": 0.78, "hole_mass_mₑ": 23, "hole_masses_by_direction_mₑ": {"at 4° from [1−10]": 9.2, "at 7° from [110]": "over 50", "at 2° from the normal to the ab plane": "over 50"}, "hole_mass_within_layers_mₑ": 16, "hole_density_of_states_mass_mₑ": 15, "effective_density_of_valence_states_at_300_K_per_cm3": 1.5e+21, "valence_top_at": "zone-boundary point k = (0.5, 0.5, 0)", "distance_to_the_next_valence_band_eV": 0.03}, "ground_state": {"method": "r²SCAN", "program": "dft", "energy_above_hull_meV_per_atom": 0, "magnetic_order": "none"}, "notes_on_the_results": {"notes": ["Holes, whose edge lies at the zone-boundary point k = (0.5, 0.5, 0): 9.23 mₑ at 4° from [1−10], 51 at 7° from [110] and 640 at 2° from the normal to the ab plane, with a harmonic mean of 23.2. Within the layers the mass runs from 9.23 mₑ at 4° from [1−10] to 51 at 6° from [110], with a harmonic mean of 15.6. Their density-of-states mass, with all bands and valleys, is 15.4 mₑ. At the edge's own wavevector, the next band lies 0.10 eV lower. Among the states within 0.1 eV of the edge, that vertical distance falls to about 0.03 eV.", "HSE06 puts the valence top at zone-boundary point k = (0.5, 0.5, 0.5), so the holes' masses may differ from these.", "The remaining notes are on the crystal's structure and ground state.", "The crystal's relaxation moved far from the starting structure."], "on_the_method": {"known_error": "We have no test on bands as narrow as its holes', whose masses depend strongly on the functional, and whose real carriers often hop as small polarons, while in our tests the electrons' masses of 12 semiconductors were 8% off HSE06's."}}, "run_times": {"this_property": ["r²SCAN single point with band energies, 5 runs (15 atoms, 48 k-points): from 28 s to 65 s (both of those: bands at 320 k-points) on 16 vCPUs, summing to 3.7 min.", "BoltzTraP2, band interpolation and Boltzmann transport (15 atoms, 9 bands, 443 irreducible k-points): 7 s on 4 vCPUs (AMD EPYC).", "Together these used 59 vCPU-minutes."]}}